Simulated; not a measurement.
{"material": "P6₃/mmc Ru(0001) on P-3m1 SrZn₂As₂(0001)", "family": "metals on semiconductors and insulators", "design": {"substrate": "SrZn2As2", "film": "Ru", "fit": 1}, "method": "One abrupt interface between two stoichiometric slabs in vacuum, at 0 K, with the film strained to the substrate. Indices are on the axes of each space group's standard setting. Each crystal was relaxed beforehand in r²SCAN+rVV10 in VASP. The learned potential PET-MAD ranked its faces and endings, and with D3 chose the arrangement, and but for magnetic metals and some other magnets set the film's thinning and inner displacements and each slab's far face, which DFT holds as they are. r²SCAN+rVV10 in our DFT code (PAW, 480 eV, dipole correction) relaxed up to 6 Å on each side of the interface, and the same atoms of each slab alone, for up to three pairs of endings. The values are those of the pair with the highest work of separation less the cost of its two cuts, which is the potential's less what the bare slabs gain in DFT. Band edges are those of the unstrained bulk crystals in HSE06, plus any spin–orbit shift from r²SCAN in VASP, lined up by the atoms' potentials in each slab's middle, and followed to the interface along any field there.", "check_against_measurements": {"summary": "The barriers were compared with published measurements on 249 pairs, whatever face was measured and with a pair's two barriers related by its measured gap, and were 0.45 eV off for electrons and 0.53 for holes (root mean square), with the largest misses on wide gaps. Their differences between two substrates under one metal beat predicting none, though for electrons only narrowly without the gaps of over 5 eV, but those between two metals on one substrate didn't: they were 0.44 eV off against 0.38, though 70% of those measured at 0.2 eV or more had the right sign. The works were compared with those of 62 pairs, mostly from liquid drops on ceramics or glass and then raised by 28% (the median by which the solid metals' calculated surface energies exceed their liquids' measured surface tensions), and were 0.76 J/m² too high on average, most of all on nitrides, SiC and diamond, and their differences were worse than predicting none (1.04 against 0.54 J/m²). The dipole is unchecked. Where two metals' barriers were calculated to differ by 0.65 eV or more, the measured difference was typically a third of that, so a ranking of metals is the calculation's, and may not hold in real contacts. The 25 electron barriers that were calculated at 0.6 eV or less, with 1.5 eV or more for holes, were 0.5 eV too low on average. About a fifth of the library was added after this comparison: most of its magnets, ordered alloys and semimetals, every crystal of over 24 atoms, and those with Pr, Nd or a noble gas. Eleven electron barriers with those metals, seven of them Cr's, were then 0.77 eV off, or 0.43 without Cr on BN, which was 2.2 eV too low. Three more were stopped unfinished.", "properties": {"electron barrier": {"bar": "missed, with an error in a change of substrate of 0.63 eV, against a bar of 0.40 and 1.31 for predicting no change", "least_change_taken_as_resolved": "0.65 eV"}, "hole barrier": {"bar": "missed, with an error in a change of substrate of 0.80 eV, against a bar of 0.40 and 1.71 for predicting no change", "least_change_taken_as_resolved": "0.8 eV"}}, "failed": {"a barrier's change between two metals on one substrate": "an error of 0.44 eV, against a bar of 0.40 and 0.38 for predicting no change", "work of separation": "an error in a change of 1.04 J/m², against a bar of 0.45 and 0.54 for predicting no change"}}, "known_limit": "Against measurements of liquid metals on crystals with a gap, this method's works of separation did worse than predicting no change. They are those of ideal, clean faces, and can be many times the measured ones, above all on diamond, SiC and nitrides.", "warnings": ["Nothing tests how far the two crystals would react in time, or whether this interface could be grown. Other faces, endings or oxygen contents can give very different values."], "caution": "Some of these results are doubtful; see the notes after them.", "substrate": {"formula": "SrZn2As2", "space_group": "P-3m1", "lattice_lengths_A": [4.202, 4.202, 7.247], "face": "(0001)", "cells_in_the_ending": 1, "outer_planes_before_relaxing": "Zn, As at 0.7 Å, Sr at 2.7 Å", "on_the_relaxed_bare_face": "each element's outermost atom lies at a depth of 0.0 Å for Zn, 0.4 Å for As and 2.5 Å for Sr", "hse06_gap_eV": 1.09, "r2scan_rvv10_gap_without_spin_orbit_coupling_eV": 0.73, "spin_orbit_coupling_included": true, "bare_ionisation_energy_eV": 4.72, "bare_electron_affinity_eV": 3.63}, "film": {"formula": "Ru", "space_group": "P6_3/mmc", "lattice_lengths_A": [2.699, 2.699, 4.267], "face": "(0001)", "cells_in_the_ending": 1, "outer_planes_before_relaxing": "Ru, Ru at 2.1 Å", "note": "The lattice lengths are the unstrained crystal's, and the bare levels the strained film's.", "bare_work_function_eV": 5.06}, "fit": "7 cells of Ru(0001) on 3 of SrZn₂As₂(0001), with [1-540] along [1-100], in 45.9 Å² and 102 atoms; the film is strained by +1.9% and +1.9% in the plane and −0.8% along its normal", "values": {"electron_barrier_eV": 0.27, "hole_barrier_eV": 0.81, "work_of_separation_J_per_m2": 2.42, "shortest_distance_across_A": 2.45, "interface_dipole_eV": 1.15}, "standard_errors": {"electron_barrier_eV": 0.2, "hole_barrier_eV": 0.2, "interface_dipole_eV": 0.2}, "definitions": {"electron_barrier_eV": "The substrate's conduction edge less the Fermi level.", "hole_barrier_eV": "The Fermi level less the substrate's valence edge.", "work_of_separation_J_per_m2": "The energy to part the interface into two relaxed slabs, with the film still strained.", "shortest_distance_across_A": "The shortest distance between an atom of the substrate and one of the film.", "interface_dipole_eV": "How far joining raises the film's levels against the substrate's, from where a common vacuum level puts them.", "standard_errors": "Rough allowances for tied endings, a field in a slab, charge in r²SCAN's bands or a semimetal's gap on the k-mesh. They aren't statistical, and leave out the method's own error."}, "search": ["the learned potential PET-MAD, with D3's dispersion, relaxed 32 placings, and has a work of separation of 2.49 J/m² for this one", "SrZn₂As₂ ends, before relaxing and in one cell of its face, in Zn, As at 0.7 Å, Sr at 2.7 Å", "Ru ends, before relaxing and in one cell of its face, in Ru, Ru at 2.1 Å"], "other_endings": [], "bonding": "shortest distance across 2.45 Å (Ru–Zn, the film's atom first); contacts within 1.17 times their covalent radii and 0.7 Å of both atoms' shortest: Ru–Zn 19.6 per nm² at 2.45–2.88 Å, Ru–As 15.3 per nm² at 2.61–2.83 Å", "structure": {"cell_A": [[0.0, 7.278, 0.0], [-6.303, -3.639, 0.0], [0.0, 0.0, 53.76]], "symbols": "Zn As Sr As Zn Zn As Sr As Zn Zn As Sr As Zn Zn As Sr As Zn Zn As Sr As Zn Zn As Sr As Zn Zn As Sr As Zn Zn As Sr As Zn Zn As Sr As Zn Zn As Sr As Zn Zn As Sr As Zn Zn As Sr As Zn Ru Ru Ru Ru Ru Ru Ru Ru Ru Ru Ru Ru Ru Ru Ru Ru Ru Ru Ru Ru Ru Ru Ru Ru Ru Ru Ru Ru Ru Ru Ru Ru Ru Ru Ru Ru Ru Ru Ru Ru Ru Ru", "substrate_atoms": 60, "positions_from_the_learned_potential_A": [[-2.1, 1.21, 7.3], [-4.21, 2.43, 7.65], [-4.2, 0.0, 9.75], [-2.1, 1.21, 11.72], [-4.2, 2.43, 12.44], [-2.1, 1.21, 14.31], [-4.2, 2.43, 15.03], [-4.2, 0.0, 17.0], [-2.1, 1.21, 18.97], [-4.2, 2.43, 19.69], [-2.1, 1.21, 21.56], [-4.2, 2.43, 22.28], [-4.2, 0.0, 24.25], [-2.1, 1.21, 26.22], [-4.2, 2.43, 26.94], [-2.1, 1.21, 28.8], [-4.18, 2.42, 29.53], [-4.3, -0.04, 31.47], [-2.1, 1.21, 33.02], [-3.93, 2.39, 33.94], [-4.2, -2.43, 7.3], [-0.0, 2.43, 7.65], [-6.3, -3.64, 9.75], [-4.2, -2.43, 11.72], [-6.3, -1.21, 12.44], [-4.2, -2.43, 14.31], [-6.3, -1.21, 15.03], [0.0, 0.0, 17.0], [-4.2, -2.43, 18.97], [-6.3, -1.21, 19.69], [-4.2, -2.43, 21.56], [-6.3, -1.21, 22.28], [0.0, 0.0, 24.25], [-4.2, -2.43, 26.22], [-6.3, -1.21, 26.94], [-4.2, -2.43, 28.8], [-0.02, 2.41, 29.53], [-6.22, 3.58, 31.46], [-4.2, 4.85, 33.79], [-0.16, 2.19, 33.95], [-0.0, 4.85, 7.3], [-2.1, -1.21, 7.65], [-2.1, 3.64, 9.75], [-0.0, 4.85, 11.72], [-2.1, 6.07, 12.44], [-0.0, 4.85, 14.31], [-2.1, 6.07, 15.03], [-2.1, 3.64, 17.0], [-0.0, 4.85, 18.97], [-2.1, 6.07, 19.69], [-0.0, 4.85, 21.56], [-2.1, 6.07, 22.28], [-2.1, 3.64, 24.25], [-0.0, 4.85, 26.22], [-2.1, 6.07, 26.94], [-0.0, 4.85, 28.8], [-2.11, -1.19, 29.53], [-2.09, 3.74, 31.47], [-6.3, 1.21, 33.96], [-2.2, -0.96, 33.95], [-2.38, -0.36, 46.46], [-3.88, -0.87, 44.43], [-2.38, -0.36, 42.3], [-3.86, -0.88, 40.21], [-2.39, -0.32, 38.03], [-3.91, -0.89, 36.01], [-4.18, 4.84, 46.46], [-5.68, -2.95, 44.43], [-4.18, 4.84, 42.3], [-5.68, -2.94, 40.21], [-4.18, 4.84, 38.06], [-5.65, -2.97, 36.0], [-1.48, 4.32, 46.46], [-2.98, 3.8, 44.43], [-1.48, 4.32, 42.3], [-2.99, 3.79, 40.21], [-1.51, 4.31, 38.12], [-2.98, 3.84, 36.0], [-5.98, 2.76, 46.46], [-1.18, 5.88, 44.43], [-5.98, 2.76, 42.3], [-1.19, 5.9, 40.2], [-5.98, 2.8, 38.13], [-1.12, 5.84, 36.1], [-3.28, 2.24, 46.46], [-4.78, 1.72, 44.43], [-3.28, 2.24, 42.3], [-4.76, 1.73, 40.2], [-3.25, 2.23, 38.02], [-4.85, 1.69, 36.1], [-0.58, 1.72, 46.46], [-2.08, 1.2, 44.43], [-0.58, 1.72, 42.3], [-2.08, 1.2, 40.2], [-0.61, 1.7, 38.02], [-2.09, 1.21, 35.82], [-5.08, 0.16, 46.46], [-0.28, 3.28, 44.43], [-5.08, 0.16, 42.3], [-0.29, 3.27, 40.2], [-5.06, 0.14, 38.13], [-0.27, 3.36, 36.1]], "relaxed_positions_A": [[-2.1, 1.21, 7.3], [-4.21, 2.43, 7.65], [-4.2, 0.0, 9.75], [-2.1, 1.21, 11.72], [-4.2, 2.43, 12.44], [-2.1, 1.21, 14.31], [-4.2, 2.43, 15.03], [-4.2, 0.0, 17.0], [-2.1, 1.21, 18.97], [-4.2, 2.43, 19.69], [-2.1, 1.21, 21.56], [-4.2, 2.43, 22.28], [-4.2, 0.0, 24.25], [-2.1, 1.21, 26.22], [-4.2, 2.43, 26.94], [-2.1, 1.21, 28.8], [-4.18, 2.42, 29.52], [-4.29, -0.04, 31.48], [-2.1, 1.21, 33.03], [-3.91, 2.41, 33.98], [-4.2, -2.43, 7.3], [-0.0, 2.43, 7.65], [-6.3, -3.64, 9.75], [-4.2, -2.43, 11.72], [-6.3, -1.21, 12.44], [-4.2, -2.43, 14.31], [-6.3, -1.21, 15.03], [0.0, 0.0, 17.0], [-4.2, -2.43, 18.97], [-6.3, -1.21, 19.69], [-4.2, -2.43, 21.56], [-6.3, -1.21, 22.28], [0.0, 0.0, 24.25], [-4.2, -2.43, 26.22], [-6.3, -1.21, 26.94], [-4.2, -2.43, 28.8], [-0.01, 2.41, 29.52], [-6.23, 3.58, 31.47], [-4.19, 4.85, 33.72], [-0.15, 2.17, 33.99], [-0.0, 4.85, 7.3], [-2.1, -1.21, 7.65], [-2.1, 3.64, 9.75], [0.0, 4.85, 11.72], [-2.1, 6.07, 12.44], [0.0, 4.85, 14.31], [-2.1, 6.07, 15.03], [-2.1, 3.64, 17.0], [0.0, 4.85, 18.97], [-2.1, 6.07, 19.69], [0.0, 4.85, 21.56], [-2.1, 6.07, 22.28], [-2.1, 3.64, 24.25], [0.0, 4.85, 26.22], [-2.1, 6.07, 26.94], [0.0, 4.85, 28.8], [-2.1, -1.2, 29.52], [-2.09, 3.73, 31.47], [-6.29, 1.21, 34.0], [-2.23, -0.96, 33.99], [-2.38, -0.35, 46.48], [-3.88, -0.87, 44.45], [-2.39, -0.35, 42.31], [-3.87, -0.88, 40.19], [-2.4, -0.32, 38.06], [-3.91, -0.9, 36.04], [-4.19, 4.85, 46.48], [-5.69, -2.95, 44.45], [-4.19, 4.85, 42.31], [-5.69, -2.93, 40.19], [-4.19, 4.85, 38.07], [-5.65, -2.96, 36.04], [-1.48, 4.33, 46.48], [-2.98, 3.81, 44.45], [-1.49, 4.33, 42.31], [-3.0, 3.8, 40.19], [-1.52, 4.32, 38.12], [-3.0, 3.84, 36.03], [-5.99, 2.77, 46.48], [-1.18, 5.89, 44.45], [-5.99, 2.77, 42.31], [-1.19, 5.9, 40.19], [-5.97, 2.8, 38.12], [-1.13, 5.85, 36.13], [-3.29, 2.25, 46.48], [-4.79, 1.73, 44.45], [-3.29, 2.25, 42.31], [-4.77, 1.73, 40.19], [-3.25, 2.24, 38.06], [-4.84, 1.7, 36.13], [-0.58, 1.73, 46.48], [-2.08, 1.21, 44.45], [-0.58, 1.73, 42.31], [-2.09, 1.21, 40.19], [-0.61, 1.7, 38.06], [-2.09, 1.21, 35.86], [-5.09, 0.17, 46.48], [-0.28, 3.29, 44.45], [-5.09, 0.17, 42.31], [-0.29, 3.28, 40.19], [-5.07, 0.14, 38.12], [-0.29, 3.36, 36.13]], "largest_force_eV_per_A": 0.019}, "notes_on_the_results": {"warnings": ["The Fermi level has reached r²SCAN's own conduction band, whose carriers hold it back, so the barriers are less sure. The edges are read just behind the relaxed atoms."]}, "run_times": ["structure search with the learned potential PET-MAD and D3 (102 atoms): 132 s on 16 vCPUs (AMD EPYC).", "r²SCAN+rVV10 potentials and edges of a bulk crystal in our DFT code (5 atoms): 5 s on 16 vCPUs (AMD EPYC).", "HSE06 band edges of a bulk crystal in our DFT code (5 atoms): 7 s on 16 vCPUs (AMD EPYC).", "r²SCAN+rVV10 relaxation of a slab in our DFT code, 3 runs (42 to 102 atoms): 80 to 1,005 s each on 16 vCPUs (Intel Xeon).", "r²SCAN+rVV10 single point of a slab in our DFT code (102 atoms): 208 s on 60 vCPUs (AMD EPYC).", "r²SCAN+rVV10 single point of a slab in our DFT code, 2 runs (42 to 60 atoms): 111 to 114 s each on 16 vCPUs (AMD EPYC, Intel Xeon)."]}